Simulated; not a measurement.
{"formula": "Y3AgO6", "space_group": "P-1", "property": "phonon spectrum", "method": {"name": "harmonic phonons by finite displacements in r²SCAN", "program": "The DFT code for the forces and phonopy 4.13 for the interpolation, with our own scripts for the force constants and sums", "known_error": "In our tests of r²SCAN on insulators without moments, the highest optical frequency at Γ, without any longitudinal shift, was typically 1.3% from the measured one (91 crystals) and the entropy at 298 K 1.2% (62), with nine in ten within about 6 and 4%, but one soft polar mode was 30% too low."}, "notes": ["The force constants are from frozen waves at 12 distinct wavevectors, on a superlattice that is at least 11 Å across.", "The LO–TO splitting is from Born charges and ε∞ found by perturbation theory with r²SCAN.", "The optical frequencies at Γ are without the shift of the longitudinal modes.", "The sums over the modes are given whether or not the crystal survives to each temperature, and leave out anharmonicity and thermal expansion.", "An instability between the calculated wavevectors could be missed, as could a weak one to a uniform strain.", "The Debye temperature is that of a Debye spectrum with the same mean frequency, and can lie far from the usual one, which rests on the sound waves.", "The dispersion's lines are in the reciprocal axes of the conventional cell, and run from Γ up to the wave that doubles the primitive cell. A point with * is interpolated, which is least sure for the lowest branches, and can make a real mode imaginary. At ζ = 0 the longitudinal modes have their shift for that direction.", "Wavevectors q are in the reciprocal axes of the conventional cell.", "The remaining notes are on the crystal's structure and ground state.", "In our tests on oxides and fluorides of Cu or Ag that is beyond divalent, the gap in r²SCAN was typically 45 to 65% narrower than HSE06's, which may itself be too wide."], "values": {"has_imaginary_modes": false, "highest_frequency_cm-1": 655, "optical_frequencies_at_gamma_cm-1": [104, 124, 142, 154, 172, 173, 203, 228, 267, 277, 296, 298, 318, 331, 356, 360, 365, 372, 395, 435, 441, 461, 525, 552, 594, 604, 617], "highest_longitudinal_frequency_at_gamma_cm-1": 655, "frequencies_at_zone_boundary_cm-1": {"q = (1/2, 0, 0)": [59, 128, 133, 137, 149, 163, 164, 191, 194, 228, 234, 264, 270, 291, 298, 314, 343, 357, 358, 389, 425, 427, 451, 482, 495, 538, 549, 568, 589, 597], "q = (1/2, 0, 1/2)": [60, 117, 132, 148, 154, 160, 174, 182, 188, 231, 247, 272, 277, 307, 311, 311, 340, 345, 355, 386, 412, 430, 434, 471, 517, 522, 544, 573, 585, 614], "q = (1/2, 1/2, 1/2)": [69, 112, 135, 146, 155, 159, 178, 178, 200, 235, 245, 250, 264, 301, 317, 320, 346, 384, 391, 398, 409, 412, 436, 468, 503, 512, 557, 560, 572, 605], "q = (0, 1/2, 1/2)": [70, 92, 116, 118, 136, 136, 144, 160, 197, 198, 210, 228, 269, 293, 322, 330, 348, 370, 376, 381, 393, 409, 429, 442, 502, 525, 575, 594, 597, 648], "q = (1/2, 1/2, 0)": [74, 104, 124, 140, 159, 161, 163, 202, 203, 222, 242, 254, 263, 295, 297, 314, 376, 379, 389, 401, 409, 417, 442, 486, 503, 514, 551, 552, 580, 591], "q = (0, 0, 1/2)": [76, 78, 81, 84, 121, 133, 152, 162, 168, 212, 249, 253, 288, 293, 308, 320, 333, 339, 368, 379, 380, 405, 427, 450, 523, 544, 575, 593, 606, 645], "q = (0, 1/2, 0)": [78, 92, 92, 107, 117, 135, 145, 159, 196, 202, 222, 234, 250, 290, 305, 337, 357, 369, 372, 381, 396, 402, 420, 461, 498, 552, 568, 580, 610, 648]}, "dispersion_cm-1": {"(ζ, 0, 0)": {"ζ = 0": [0, 0, 0, 104, 128, 142, 154, 172, 173, 204, 228, 269, 277, 296, 298, 322, 356, 360, 365, 372, 395, 434, 441, 454, 524, 525, 553, 594, 604, 633], "ζ = 1/4": [65, 77, 100, 116, 158, 162, 172, 178, 185, 220, 239, 244, 279, 282, 315, 317, 333, 344, 358, 388, 409, 434, 444, 479, 504, 531, 558, 580, 593, 618], "ζ = 1/2": [59, 128, 133, 137, 149, 163, 164, 191, 194, 228, 234, 264, 270, 291, 298, 314, 343, 357, 358, 389, 425, 427, 451, 482, 495, 538, 549, 568, 589, 597]}, "(0, ζ, 0)": {"ζ = 0": [0, 0, 0, 112, 124, 142, 154, 172, 173, 204, 228, 270, 277, 298, 299, 329, 352, 356, 360, 365, 388, 395, 441, 456, 498, 525, 594, 604, 611, 644], "ζ = 1/4*": [45, 53, 100, 109, 123, 134, 146, 161, 172, 211, 232, 248, 265, 288, 315, 329, 354, 363, 368, 372, 389, 400, 428, 460, 496, 535, 583, 595, 614, 644], "ζ = 1/2": [78, 92, 92, 107, 117, 135, 145, 159, 196, 202, 222, 234, 250, 290, 305, 337, 357, 369, 372, 381, 396, 402, 420, 461, 498, 552, 568, 580, 610, 648]}, "(0, 0, ζ)": {"ζ = 0": [0, 0, 0, 113, 124, 142, 155, 173, 181, 212, 228, 267, 277, 298, 313, 331, 341, 356, 365, 370, 381, 395, 438, 441, 525, 543, 578, 594, 604, 642], "ζ = 1/4*": [40, 44, 71, 107, 111, 146, 148, 154, 199, 218, 220, 266, 280, 299, 312, 321, 337, 349, 368, 371, 381, 401, 431, 447, 524, 543, 577, 593, 605, 644], "ζ = 1/2": [76, 78, 81, 84, 121, 133, 152, 162, 168, 212, 249, 253, 288, 293, 308, 320, 333, 339, 368, 379, 380, 405, 427, 450, 523, 544, 575, 593, 606, 645]}}, "density_of_states": {"bin_width_cm-1": 40, "percent_of_modes": [0, 4, 6, 11, 8, 8, 7, 7, 8, 10, 8, 3, 4, 5, 7, 4, 1]}, "mean_frequency_cm-1": 323, "mean_frequency_by_element_cm-1": {"Ag": 204, "Y": 188, "O": 411}, "debye_temperature_of_the_mean_frequency_K": 620, "widest_gap_cm-1": 0, "zero_point_energy_meV_per_atom": 60.1, "vibrational_free_energy_meV_per_atom": {"50 K": 60, "100 K": 58, "200 K": 49, "298 K": 32, "600 K": -59, "1000 K": -235}, "vibrational_entropy_J_per_K_mol_atoms": {"50 K": 1.2, "100 K": 4.8, "200 K": 13.2, "298 K": 20.5, "600 K": 35.9, "1000 K": 48.2}, "isochoric_heat_capacity_J_per_K_mol_atoms": {"50 K": 2.8, "100 K": 8.2, "200 K": 16.1, "298 K": 20.0, "600 K": 23.5, "1000 K": 24.4}, "isochoric_specific_heat_at_298_K_J_per_g_K": 0.424, "mean_on_site_force_constant_N_per_m": {"Ag": 389, "Y": 224, "O": 175}, "rms_displacement_along_one_axis_at_298_K_Å": {"Ag": 0.063, "Y": 0.071, "O": 0.079}, "rms_displacement_along_one_axis_at_0_K_Å": {"Ag": 0.032, "Y": 0.036, "O": 0.055}, "rms_displacement_by_axis_at_298_K_Å": {"Ag": {"a": 0.071, "b": 0.056, "c": 0.059}, "Y": {"a": 0.062, "b": 0.07, "c": 0.077}, "O": {"a": 0.08, "b": 0.075, "c": 0.081}}}, "structure": {"cell": {"a": 3.565, "b": 5.534, "c": 7.016, "alpha": 90.11, "beta": 102.85, "gamma": 91.29}, "sites": [["Ag", "1a", 0, 0, 0], ["Y", "1b", 0, 0, 0.5], ["Y", "2i", 0.3862, 0.4685, 0.2351], ["O", "2i", 0.1296, 0.8002, 0.7879], ["O", "2i", 0.1662, 0.3134, 0.8935], ["O", "2i", 0.4773, 0.7436, 0.4714]], "relaxed_in": "r²SCAN", "starting_structure": "a guess, made by putting other elements into another crystal's structure, and relaxing or resizing it with learned potentials"}, "ground_state": {"method": "r²SCAN", "program": "dft", "energy_above_hull_meV_per_atom": 0, "magnetic_order": "none"}, "notes_on_the_results": {"notes": ["The zone's boundary is listed only where a wave doubles the cell. The softest mode there has 80% of its kinetic energy on Y and 13% on O. Y moves furthest.", "The spectrum has no gap wider than 6 cm⁻¹."]}, "run_times": {"this_property": ["r²SCAN single point, 37 runs (10 atoms, 192 k-points): 31 to 53 s each on 4 vCPUs (Intel Xeon), summing to 26 min.", "r²SCAN single point, 176 runs: from 9 s (20 atoms, 96 k-points) to 83 s (40 atoms, 48 k-points) on 16 vCPUs, summing to 93 min.", "r²SCAN DFPT permittivity and Born charges with their ground state (10 atoms, 108 k-points, further k-points of its own for the field's response): 26 s on 16 vCPUs (Intel Xeon).", "phonopy, phonon spectrum and thermal properties from given force constants (10 atoms): 5 s on 4 vCPUs (Intel Xeon).", "phonopy, phonon density of states from given force constants (10 atoms): 4 s on 4 vCPUs (Intel Xeon).", "phonopy, phonon dispersion from given force constants (10 atoms): 2 s on 4 vCPUs (Intel Xeon).", "Together these used 27 vCPU-hours."]}}